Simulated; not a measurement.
{"reaction": "MoOCl4 + Si(CH3)(OSiH3)3 → MoO(CH3)Cl3 + SiCl(OSiH3)3", "site": "Si(CH3)(OSiH3)3 stands for a methyl. The surface is a low-k SiOCH.", "what": "Exchange. It breaks Mo–Cl and Si–C, and makes Mo–C and Si–Cl.", "about": "In area-selective deposition, unwanted growth often starts at a few sites or flaws of the surface that should stay bare. This is one first reaction at such a site, of a precursor, a fragment of one, an inhibitor, a co-reactant or a by-product. The second reactant is a small molecule that stands for one site of a surface, and its other groups only cap the bonds that would go on into the solid. It's free in the gas, so it lacks the solid's stiffness, crowding and neighbouring sites, and a cap that bends round and binds can set a value or a trend. Each molecule is taken as a monomer, though some dimerise, as many of Al's do. The entropies and rates are those of two free molecules, so they don't give a chance of sticking to a surface. The reaction was listed by rule, so the same pair may react faster in another way, and its molecules may never have been made. A complex may be held by a cap, and needn't be the lowest. Formulas show which atoms were joined at the start, and no multiple bonds.", "method": {"program": "PySCF 2.15.1, in Gaussian basis sets with density fitting. Elements beyond Kr have scalar-relativistic core potentials, and lighter ones no relativity.", "search": "The learned potential OrbMol-v2 searched each molecule's shapes, conformers and spins. It sought the path from random guesses with the bonds half made, and by drawing the free molecules together, and followed each saddle down on both sides. Isomers of one complex are taken to interconvert freely.", "structures": "The lowest few forms of each molecule and the lowest path's saddles were relaxed in ωB97X-D3(BJ), in def2-TZVP with def2-SVP on C and H. So were that path's intermediates, and the reactants' complex and the deepest one where the potential binds them by over 34 kJ/mol, in one whole spin. That functional also gave the harmonic vibrations (by finite differences), the dipoles, the Mayer bond orders and the Hirshfeld charges, whose free atoms are spherical, spin-restricted Hartree–Fock ones.", "energies": "Single points on those structures in def2-TZVPD, with no counterpoise correction. ωB97M-V is the main method, and each molecule has the spin that is lowest in it. Open shells are unrestricted, and so is a singlet saddle, pair's complex or molecule with a partly filled d shell, where ωB97X-D3(BJ) finds that lower. Those states were tested for stability only in that functional, from which the others start. The d⁰ molecules of Cr, Ru and Os were tested too, unless a doubt says otherwise, but are taken as open shells only where all four functionals prefer that by 8 kJ/mol or more, since exact exchange favours it. Other singlet molecules are restricted and untested. r²SCAN has no exact exchange, and usually puts barriers too low. Spin–orbit coupling is left out, but for the levels of free O, OH and halogen atoms, which are from separate first-order PBE0 runs in our DFT code.", "CCSD(T)": "On restricted Hartree–Fock orbitals with a frozen core, in def2-TZVPP, plus MP2's change on going to def2-QZVPP. It isn't extrapolated to a complete basis. Transition metals' outer s and p shells, and the d shells of Ga to Br and In to I, are correlated in these valence bases with no counterpoise correction, which overbinds their saddles and complexes (by up to 26 kJ/mol, or 39%, in a few tests in MP2).", "thermal_terms": "Ideal gases at 1 bar, of rigid rotors with unscaled harmonic vibrations, each in one conformer. The entropy of modes under about 100 cm⁻¹ is damped by Grimme's formula. All the methods share these terms.", "rates": "Transition-state theory from the free reactants over each saddle, with Eckart's tunnelling. That is in series with their meeting, as hard spheres 5 Å across, and with the products' parting, by detailed balance with such a meeting (or for a single product, with its falling apart at kT/h). They're forward rates, in the limit of high pressure, with any complex in a steady state. An error of 10 kJ/mol changes one eightfold at 300 °C. The shared entropies' error can be tenfold too, and isn't in the spread."}, "known_errors": ["Against measurements on small molecules, ωB97M-V missed three of our five marks. Its reaction enthalpies are off by 7 kJ/mol on average (8%) in 27 cases with no transition metal, which passed, and by 20 (24%) in 14 with one, which missed. Its 16 rates of abstraction are off threefold on average, which passed. Its 12 other rates are off twentyfold, and their changes between like cases by 106%, which missed. The worst are its only two of transition metals: Ti(NMe2)4 with NH3 is ten million times too slow, for no known reason, and Fe(CO)4 with H2, which changes spin, 20,000 times too fast. Its 20 activation energies are off by 7 kJ/mol (42%), which missed. In that order CCSD(T), which lacks that Ti case, is off by 6%, 16%, elevenfold, eightfold and 21%. Four more cases have no calculated rate. Nearly all the rates are of silanes and germanes, and none is of Mo, W, Ru, Rh or Ir, nor of an exchange between centres, a silylation, an addition to an oxo or a transfer of O.", "In 47 random cases with a rate, most of them small, a separate search from other random starts gave one over ten times higher in 1 (2%), by 300,000 times, and over ten times lower in 2.", "DFT refines only the potential's lowest saddle for a stage, unless that fails. ", "No site's model was checked against a measurement on a surface. So a small difference between two sites may be chance."], "molecules": {"MoOCl4": {"spin": "singlet", "reacting_bonds": ["Mo–Cl 2.27 Å, order 1.09"], "charges_e": ["Mo +0.82"], "dipole_D": 0.01, "symmetry_number": 4}, "Si(CH3)(OSiH3)3": {"spin": "singlet", "reacting_bonds": ["Si–C 1.84 Å, order 1.22"], "charges_e": ["Si +0.57"], "dipole_D": 0.15, "symmetry_number": 3}, "MoO(CH3)Cl3": {"spin": "singlet", "reacting_bonds": ["Mo–C 2.16 Å, order 1.03"], "charges_e": ["Mo +0.81"], "dipole_D": 1.46, "symmetry_number": 1}, "SiCl(OSiH3)3": {"spin": "singlet", "reacting_bonds": ["Si–Cl 2.06 Å, order 1.12"], "charges_e": ["Si +0.57"], "dipole_D": 0.12, "symmetry_number": 3}}, "reaction_enthalpy_at_298_K_kJ_mol": {"ωB97M-V": -11.1, "PW6B95-D3(BJ)": 1.7, "PBE0-D3(BJ)": 0.5, "r²SCAN-D4": 7.7, "CCSD(T)": -10.0, "range": "18.8 kJ/mol, of values near zero", "signs": "differ"}, "of_which_zero_point_kJ_mol": -0.3, "reaction_entropy_at_298_K_J_mol_K": 25.9, "ωB97M-V_reaction_free_energy_at_1_bar_kJ_mol": {"100 °C": -20.2, "200 °C": -21.9, "300 °C": -23.5, "400 °C": -25.0}, "paths": [{"whole_spin": "singlet", "tries": 224, "path": "The lowest found. A lower one may exist.", "stages": [{"imaginary_mode_cm-1": "107i", "enthalpy_over_the_free_reactants_at_298_K_kJ_mol": {"ωB97M-V": 155.9, "PW6B95-D3(BJ)": 155.0, "PBE0-D3(BJ)": 161.5, "r²SCAN-D4": 175.1, "range": "20.1 kJ/mol, 12% of their mean size", "signs": "agree"}, "of_which_zero_point_kJ_mol": 5.4, "entropy_at_298_K_J_mol_K": -209.7, "parting": ["Mo–Cl 2.64 Å, order 0.53", "Si–C 2.22 Å, order 0.43"], "forming": ["Mo–C 2.22 Å, order 0.81", "Si–Cl 2.75 Å, order 0.37"], "charge_on_the_first_reactants_atoms_e": -0.13, "structure_Å": "Mo 0.00 0.00 0.00; Cl 1.34 -0.04 2.27; Cl -0.91 -1.96 0.79; Cl 1.88 -0.92 -0.84; Cl 0.70 2.18 -0.08; O -1.05 0.14 -1.25; C -1.28 0.83 1.62; H -0.70 1.74 1.90; H -2.29 1.17 1.36; H -1.38 -0.05 2.28; Si -0.70 1.07 3.74; O -0.62 -0.32 4.52; Si 0.37 -1.62 4.84; H 1.75 -1.16 5.11; H 0.31 -2.60 3.73; H -0.19 -2.23 6.07; O 0.36 2.23 3.97; Si 1.99 2.58 3.94; H 2.12 3.79 4.79; H 2.76 1.47 4.55; H 2.42 2.88 2.57; O -2.15 1.69 4.07; Si -3.55 1.02 4.65; H -3.87 -0.18 3.84; H -4.62 2.04 4.50; H -3.39 0.64 6.07"}], "lowest_complexes_found": [{"what": "the reactants' complex", "enthalpy_over_the_free_reactants_at_298_K_kJ_mol": {"ωB97M-V": -40.9, "PW6B95-D3(BJ)": -46.2, "PBE0-D3(BJ)": -36.0, "r²SCAN-D4": -28.8, "range": "17.4 kJ/mol, 46% of their mean size", "signs": "agree"}, "entropy_at_298_K_J_mol_K": -197.3, "parting": ["Mo–Cl 2.29 Å, order 1.05", "Si–C 1.84 Å, order 1.25"], "forming": ["Mo–C 4.20 Å, order 0.00", "Si–Cl 3.38 Å, order 0.03"], "other_bonds_between_the_two": ["Mo–O 2.55 Å, order 0.16"], "charge_on_the_first_reactants_atoms_e": 0.08}]}], "rates": {"°C": [100, 200, 300, 400], "log10_rate_constant_cm3_per_molecule_and_s": {"ωB97M-V": [-39.2, -34.4, -31.3, -29.0], "PW6B95-D3(BJ)": [-39.1, -34.3, -31.2, -28.9], "PBE0-D3(BJ)": [-40.0, -35.0, -31.8, -29.4], "r²SCAN-D4": [-41.9, -36.5, -33.0, -30.5], "range": [2.8, 2.2, 1.8, 1.6]}, "ωB97M-V_log10_chance_per_collision": [-29.5, -24.8, -21.7, -19.5], "ωB97M-V_limited_at_300_°C_by": "a saddle", "ωB97M-V_tunnelling_factor_at_the_highest_saddle": [1.0, 1.0, 1.0, 1.0]}, "run_times": ["search over shapes, conformers and spins, with the learned potential OrbMol-v2, 4 runs (6 to 20 atoms): 31 to 109 s each on 4 vCPUs (AMD EPYC, Intel Xeon).", "ωB97X-D3(BJ) relaxations and vibrations, and single points in four functionals, in PySCF, 2 runs (6 to 9 atoms): 326 to 502 s each on 8 vCPUs (AMD EPYC).", "ωB97X-D3(BJ) relaxations and vibrations, and single points in four functionals, in PySCF, 2 runs (17 to 20 atoms): 697 to 846 s each on 16 vCPUs (AMD EPYC).", "search for a reaction's path, with the learned potential OrbMol-v2, 2 runs (26 atoms): 550 to 1,111 s each on 16 vCPUs (AMD EPYC, Intel Xeon).", "ωB97X-D3(BJ) saddle search and vibrations, and single points in four functionals, in PySCF (26 atoms): 4,922 s on 32 vCPUs (AMD EPYC).", "ωB97X-D3(BJ) relaxation of a complex, its vibrations, and single points in four functionals, in PySCF (26 atoms): 6,013 s on 32 vCPUs (AMD EPYC).", "CCSD(T) in a triple-zeta basis, and MP2 in that and a quadruple-zeta one, in PySCF (6 atoms): 504 s on 8 vCPUs (AMD EPYC).", "CCSD(T) in a triple-zeta basis, and MP2 in that and a quadruple-zeta one, in PySCF, 2 runs (17 to 20 atoms): 2,468 to 6,911 s each on 32 vCPUs (AMD EPYC).", "CCSD(T) in a triple-zeta basis, and MP2 in that and a quadruple-zeta one, in PySCF (9 atoms): 906 s on 16 vCPUs (AMD EPYC)."]}